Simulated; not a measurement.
{"formula": "YWGe3", "space_group": "P6_3/mmc", "property": "plasma frequency and Fermi velocity", "method": {"name": "r²SCAN", "program": "The DFT code and BoltzTraP2 26.3.1", "known_error": "In our tests on 28 metals, its plasma frequencies missed the measured ones by 13% in the median and were mostly too high, most of all in the magnets Fe and FeSn, at 1.7 and 2.6 times the measured."}, "notes": ["BoltzTraP2 interpolated the bands from 112 irreducible k-points. The sums over the Fermi surface are at 300 K, without spin–orbit coupling. The plasma frequency is Drude's, unscreened. All electrons are taken to have one mean free path λ, which isn't calculated. Correlations that make electrons heavier are left out."], "values": {"plasma_frequency_eV": 3.15, "rms_fermi_velocity_1e5_m_per_s": 5.55, "resistivity_times_mean_free_path_1e-16_ohm_m2": 28.6, "lowest_plasma_frequency_eV": 2.44, "highest_plasma_frequency_eV": 4.23, "resistivity_times_mean_free_path_along_best_axis_1e-16_ohm_m2": 15.3, "resistivity_times_mean_free_path_along_worst_axis_1e-16_ohm_m2": 50.9}, "structure": {"cell": {"a": 6.229, "c": 5.626}, "sites": [["Y", "2c", "1/3", "2/3", 0.25], ["W", "2a", 0, 0, 0], ["Ge", "6h", 0.7997, 0.5994, 0.25]], "relaxed_in": "r²SCAN", "starting_structure": "a guess, made by putting other elements into a known structure and scaling its cell"}, "ground_state": {"method": "r²SCAN", "program": "dft", "energy_above_hull_meV_per_atom": 181, "magnetic_order": "none"}, "notes_on_the_results": {"notes": ["The plasma frequency is 2.44 eV in the ab plane and 4.23 along c, with a root mean square of 3.15. On their own k-mesh, these sums have 0.23 states per eV and atom at the Fermi level.", "The resistivity times λ is 50.9 × 10⁻¹⁶ Ω m² in the ab plane and 15.3 along c, with a harmonic mean of 28.6."]}, "run_times": {"this_property": ["r²SCAN single point with band energies (10 atoms, 7×7×7 k-mesh, bands at 50 k-points): 18 s on 4 vCPUs (AMD EPYC).", "r²SCAN single point with band energies, 2 runs (10 atoms, 7×7×7 k-mesh): 8 s (bands at 112 k-points) and 16 s (bands at 320 k-points) on 16 vCPUs (AMD EPYC).", "BoltzTraP2, band interpolation and Boltzmann transport, 2 runs (10 atoms): 4 s (6 bands, 112 irreducible k-points) and 5 s (5 bands, 50 irreducible k-points) on 4 vCPUs (AMD EPYC).", "Together these used 8.2 vCPU-minutes."]}}